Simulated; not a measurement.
{"formula": "CaScAu2", "space_group": "P4/mmm", "property": "orbital make-up of the electronic states", "method": {"name": "r²SCAN, with Löwdin's projections of the states", "program": "our DFT code", "known_error": "In our tests on 61 crystals, our DFT code and VASP agreed within 0.05 eV on a centre and 1 point on a share nine times in ten, but another choice of orbitals often changes a share by 10 to 60% of itself, and typically moves a centre by 0.1 eV, or by 0.3 for an early metal's d and 0.7 for a metal's p."}, "notes": ["Our DFT code projects the states on free atoms' orbitals, made orthogonal by Löwdin's method, and our own script averages over energy, so counts and shares are approximate.", "A shell's centre is the mean energy of the middle 80% of its filled states, over all its element's atoms, and its marks are the means around their 10% and 90% points. Its count includes its share of the bonds, so a formally empty shell has one too.", "Energies are from the Fermi level, and states are counted down to −12 eV, or −17 for Sc 3d. A shell may have gaps between its marks, so its centre is a mean and needn't be a level. Weight in a distant band can pull a mark far out, and the centre too.", "Densities of states are of both spins, and are converged to about 5%, except beside narrow peaks and in dips. Those at the Fermi level are averaged over about 0.1 eV, so beside a steep edge they take in its tail.", "The empty d shell of Ca is projected on for the shares, and not for the counts.", "The d shells of Ca and Sc are wide enough to take in part of the neighbours' states, so their weight in the filled states and at the Fermi level can be too high.", "These states are calculated without spin–orbit coupling, which would split Au 5d."], "caution": "Some of these results are doubtful; see the notes after them.", "structure": {"cell": {"a": 3.458, "c": 7.15}, "sites": [["Ca", "1a", 0, 0, 0], ["Sc", "1b", 0, 0, 0.5], ["Au", "2h", 0.5, 0.5, 0.2869]], "relaxed_in": "r²SCAN", "starting_structure": "a guess, made by putting other elements into a known structure and scaling its cell"}, "values": {"filled_shells": {"Sc 3d": {"electrons_per_atom": 1.9, "centre_eV": -2.47, "lower_mark_eV": -5.8, "upper_mark_eV": -0.2}, "Au 5d": {"electrons_per_atom": 9.7, "centre_eV": -4.98, "lower_mark_eV": -5.8, "upper_mark_eV": -4.0}}, "states_at_the_fermi_level_per_eV_per_atom": 0.67, "mean_states_per_eV_per_atom_in_ranges_from_the_fermi_level": {"−1.5 to 0 eV": 0.44, "−0.3 to 0 eV": 0.68, "0 to 0.3 eV": 0.63, "0 to 1.5 eV": 0.73}, "shares_at_the_fermi_level_percent": {"Sc 3d": 34, "Ca 3d": 19, "Au 5d": 6, "the rest": 41}, "states_at_the_fermi_level_per_eV_per_atom_of_its_element": {"Ca 3d": 0.52, "Sc 3d": 0.9, "Au 5d": 0.075}}, "ground_state": {"method": "r²SCAN", "program": "our DFT code", "energy_above_hull_meV_per_atom": 17, "magnetic_order": "none"}, "notes_on_the_results": {"notes": ["Within 1.5 eV of the Fermi level the density of states, per eV and atom and averaged over about 0.1 eV, is highest (1.07) at +1.40 eV. Within 1.5 eV of the Fermi level it is lowest (0.16) at the lower end of that range.", "The rest of the states lies in shells that aren't named, such as most elements' outer s, or in no orbital, as between the atoms. At the Fermi level it is so large that the named shells are a poor description. Most metals' empty p shells aren't projected on, so their neighbours' counts and shares take in part of that weight.", "The remaining notes are on the crystal's structure and ground state.", "Spin–orbit coupling takes the ground state's density of states at the Fermi level from 0.67 to 0.53 per eV per atom."]}, "run_times": {"this_property": ["Our DFT code, r²SCAN single point with density of states, 2 runs (4 atoms, 500 k-points, 3,249-point k-mesh for the density of states): 19 to 23 s each on 4 vCPUs (AMD EPYC).", "Of these, the runs added for the analysis of the shells (methods run: r²SCAN) used 76 vCPU-seconds.", "Of these, the runs added for the analysis of the Fermi level (methods run: r²SCAN) used 92 vCPU-seconds.", "A calculation may also rest on runs that weren't added for it."]}}